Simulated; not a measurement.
{"formula": "Ca8Bi3Sb3", "space_group": "C2", "property": "orbital make-up of the electronic states", "method": {"name": "r²SCAN+rVV10, with Löwdin's projections of the states", "program": "our DFT code", "known_error": "In our tests on 61 crystals, our DFT code and VASP agreed within 0.05 eV on a centre and 1 point on a share nine times in ten, but another choice of orbitals often changes a share by 10 to 60% of itself, and typically moves a centre by 0.1 eV, or by 0.3 for an early metal's d and 0.7 for a metal's p."}, "notes": ["Our DFT code projects the states on free atoms' orbitals, made orthogonal by Löwdin's method, and our own script averages over energy, so counts and shares are approximate.", "A shell's centre is the mean energy of the middle 80% of its filled states, over all its element's atoms, and its marks are the means around their 10% and 90% points. Its count includes its share of the bonds, so a formally empty shell has one too.", "Energies are from the Fermi level, and states are counted down to −17 eV. A shell may have gaps between its marks, so its centre is a mean and needn't be a level. Weight in a distant band can pull a mark far out, and the centre too.", "Densities of states are of both spins, and are converged to about 5%, except beside narrow peaks and in dips. Those at the Fermi level are averaged over about 0.1 eV, so beside a steep edge they take in its tail.", "The rest of the states lies in shells that aren't named, such as most elements' outer s, or in no orbital, as between the atoms. Most metals' empty p shells aren't projected on, so their neighbours' counts and shares take in part of that weight.", "The empty d shell of Ca is projected on for the shares, and not for the counts.", "The d shell of Ca is wide enough to take in part of the neighbours' states, so its weight at the Fermi level can be too high.", "These states are calculated without spin–orbit coupling, which would split Bi 6p and Sb 5p."], "caution": "The crystal's structure or ground state is in some doubt; see the notes after the results.", "values": {"filled_shells": {"Bi 6s": {"electrons_per_atom": 1.8, "centre_eV": -10.01, "lower_mark_eV": -10.3, "upper_mark_eV": -9.1}, "Bi 6p": {"electrons_per_atom": 4.7, "centre_eV": -1.32, "lower_mark_eV": -2.7, "upper_mark_eV": -0.3}, "Sb 5s": {"electrons_per_atom": 1.8, "centre_eV": -8.33, "lower_mark_eV": -8.6, "upper_mark_eV": -7.2}, "Sb 5p": {"electrons_per_atom": 4.8, "centre_eV": -1.38, "lower_mark_eV": -2.7, "upper_mark_eV": -0.3}}, "states_at_the_fermi_level_per_eV_per_atom": 0.66, "mean_states_per_eV_per_atom_in_ranges_from_the_fermi_level": {"−1.5 to 0 eV": 0.91, "−0.3 to 0 eV": 0.67, "0 to 0.3 eV": 0.39, "0 to 1.5 eV": 0.095}, "shares_at_the_fermi_level_percent": {"Bi 6p": 43, "Sb 5p": 28, "Ca 3d": 25, "the rest": 3}, "states_at_the_fermi_level_per_eV_per_atom_of_its_element": {"Ca 3d": 0.29, "Bi 6s": 0.005, "Bi 6p": 1.34, "Sb 5s": 0.006, "Sb 5p": 0.87}}, "structure": {"cell": {"a": 13.419, "b": 9.494, "c": 9.485, "beta": 134.61}, "sites": [["Ca", "4c", 0.0762, 0, 0.2574], ["Ca", "4c", 0.0777, 0.6471, 0.4029], ["Ca", "4c", 0.1699, 0.2442, 0.7416], ["Ca", "4c", 0.177, 0.3925, 0.1054], ["Bi", "2a", 0, 0.7001, 0], ["Bi", "4c", 0.249, 0.5681, 0.8769], ["Sb", "2b", 0, 0.9428, 0.5], ["Sb", "4c", 0.1241, 0.3235, 0.3746]], "relaxed_in": "r²SCAN+rVV10", "starting_structure": "a guess, made by putting other elements into another crystal's structure, and relaxing or resizing it with learned potentials"}, "ground_state": {"method": "r²SCAN+rVV10", "program": "our DFT code", "energy_above_hull_meV_per_atom": 15, "magnetic_order": "none"}, "notes_on_the_results": {"notes": ["Within 1.5 eV of the Fermi level the density of states, per eV and atom and averaged over about 0.1 eV, is highest (1.25) at −0.45 eV. It stays above half of that from −0.97 to −0.23 eV. Within 1.5 eV of the Fermi level it is lowest (0.000) at +1.35 eV.", "The remaining notes are on the crystal's structure and ground state.", "Spin–orbit coupling takes the ground state's density of states at the Fermi level from 0.66 to 0.43 per eV per atom. So large a change may come from a sharp peak, and is then unreliable."]}, "run_times": {"this_property": ["Our DFT code, r²SCAN+rVV10 single point with density of states, 2 runs (14 atoms, 6×6×6 k-mesh, 10×10×10 k-mesh for the density of states): 3.7 to 4.0 min each on 16 vCPUs (AMD EPYC).", "Of these, the runs added for the analysis of the shells (methods run: r²SCAN+rVV10) used 65 vCPU-minutes.", "Of these, the runs added for the analysis of the Fermi level (methods run: r²SCAN+rVV10) used 59 vCPU-minutes.", "A calculation may also rest on runs that weren't added for it."]}}